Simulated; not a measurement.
{"material": "P2₁/c LaVO₄(001) on Pnnm OsSb₂(010)", "family": "junctions of semiconductors and insulators", "design": {"substrate": "OsSb2", "film": "LaVO4", "fit": 1}, "method": "One abrupt interface between two stoichiometric slabs in vacuum, at 0 K, with the film strained to the substrate. Indices are on the axes of each space group's standard setting. Each crystal was relaxed beforehand in r²SCAN+rVV10 in VASP. The learned potential PET-MAD ranked its faces and endings, and with D3 chose the arrangement, and but for magnetic metals and some other magnets set the film's thinning and inner displacements and each slab's far face, which DFT holds as they are. r²SCAN+rVV10 in our DFT code (PAW, 480 eV, dipole correction) relaxed up to 6 Å on each side of the interface, and the same atoms of each slab alone, for up to three pairs of endings. The values are those of the pair with the highest work of separation less the cost of its two cuts, which is the potential's less what the bare slabs gain in DFT. Band edges are those of the unstrained bulk crystals in HSE06, plus any spin–orbit shift from r²SCAN in VASP, lined up by the atoms' potentials in each slab's middle, and followed to the interface along any field there.", "check_against_measurements": {"summary": "The valence offsets were compared with published measurements on 103 pairs, whatever face was measured, and the conduction offsets on 40, many of them derived from measured gaps. They were 0.91 and 0.93 eV off (root mean square). Half of the valence offsets were within 0.38 eV, but 19 missed by over 1 eV, and the worst by 3.9 eV. Sorted afterwards, those with a face that is said to be made neutral by a partly filled plane, or with a warning of a field, did no better than predicting no change, and those with a gap of over 6 eV were about 1.2 eV off. The work and the dipole are unchecked. About a fifth of the library was added after this comparison: most of its magnets, ordered alloys and semimetals, every crystal of over 24 atoms, and those with Pr, Nd or a noble gas.", "properties": {"valence offset": {"bar": "missed, with a mean error in a change of 0.92 eV, against a bar of 0.35 and 1.76 for predicting no change", "least_change_taken_as_resolved": "0.95 eV"}, "conduction offset": {"bar": "missed, with a mean error in a change of 0.70 eV, against a bar of 0.35 and 1.42 for predicting no change", "least_change_taken_as_resolved": "0.95 eV"}}}, "warnings": ["Nothing tests how far the two crystals would react in time, or whether this interface could be grown. Other faces, endings or oxygen contents can give very different values."], "substrate": {"formula": "OsSb2", "space_group": "Pnnm", "lattice_lengths_A": [5.95, 6.703, 3.226], "face": "(010)", "cells_in_the_ending": 1, "outer_planes_before_relaxing": "Sb, Os at 0.9 Å, Sb at 1.9 Å", "on_the_relaxed_bare_face": "each element's outermost atom lies at a depth of 0.0 Å for Sb and 1.2 Å for Os", "hse06_gap_eV": 0.88, "r2scan_rvv10_gap_without_spin_orbit_coupling_eV": 0.51, "spin_orbit_coupling_included": true, "bare_ionisation_energy_eV": 5.51, "bare_electron_affinity_eV": 4.63}, "film": {"formula": "LaVO4", "space_group": "P2_1/c", "lattice_lengths_A": [6.707, 7.258, 8.361], "face": "(001)", "cells_in_the_ending": 1, "outer_planes_before_relaxing": "O, O₂ at 0.7 Å, LaV at 1.3 Å, LaO₂ at 1.6 Å", "on_the_relaxed_bare_face": "each element's outermost atom lies at a depth of 0.0 Å for O, 1.0 Å for V and 1.4 Å for La", "note": "The lattice lengths are the unstrained crystal's, and the bare levels the strained film's.", "hse06_gap_eV": 5.12, "r2scan_rvv10_gap_without_spin_orbit_coupling_eV": 3.9, "spin_orbit_coupling_included": true, "bare_ionisation_energy_eV": 8.55, "bare_electron_affinity_eV": 3.43}, "fit": "2 cells of LaVO₄(001) on 5 of OsSb₂(010), with [100] along [101], in 96.0 Å² and 249 atoms; the film is strained by +2.9% and −4.2% in the plane and +0.8% along its normal", "values": {"valence_offset_eV": -3.22, "conduction_offset_eV": 1.02, "work_of_separation_J_per_m2": 0.44, "shortest_distance_across_A": 2.14, "interface_dipole_eV": -0.18, "alignment": "straddling (type I), with the lower conduction edge in OsSb₂ and the higher valence edge in OsSb₂"}, "standard_errors": {}, "definitions": {"valence_offset_eV": "The film's valence edge less the substrate's.", "conduction_offset_eV": "The film's conduction edge less the substrate's.", "work_of_separation_J_per_m2": "The energy to part the interface into two relaxed slabs, with the film still strained.", "shortest_distance_across_A": "The shortest distance between an atom of the substrate and one of the film.", "interface_dipole_eV": "How far joining raises the film's levels against the substrate's, from where a common vacuum level puts them."}, "search": ["the learned potential PET-MAD, with D3's dispersion, relaxed 32 placings, and has a work of separation of 0.54 J/m² for this one", "OsSb₂ ends, before relaxing and in one cell of its face, in Sb, Os at 0.9 Å, Sb at 1.9 Å", "LaVO₄ ends, before relaxing and in one cell of its face, in O, O₂ at 0.7 Å, LaV at 1.3 Å, LaO₂ at 1.6 Å"], "other_endings": [], "bonding": "shortest distance across 2.14 Å (O–Sb, the film's atom first); contacts within 1.17 times their covalent radii and 0.7 Å of both atoms' shortest: O–Sb 1.0 per nm² at 2.14 Å, La–Sb 5.2 per nm² at 3.39–3.87 Å", "structure": {"cell_A": [[3.226, 5.95, 0.0], [-12.902, 5.95, 0.0], [0.0, 0.0, 57.6]], "symbols": "Sb Os Sb Sb Os Sb Sb Os Sb Sb Os Sb Sb Os Sb Sb Os Sb Sb Os Sb Sb Os Sb Sb Os Sb Sb Os Sb Sb Os Sb Sb Os Sb Sb Os Sb Sb Os Sb Sb Os Sb Sb Os Sb Sb Os Sb Sb Os Sb Sb Os Sb Sb Os Sb Sb Os Sb Sb Os Sb Sb Os Sb Sb Os Sb Sb Os Sb Sb Os Sb Sb Os Sb Sb Os Sb Sb Os Sb Sb Os Sb Sb Os Sb Sb Os Sb Sb Os Sb Sb Os Sb Sb Os Sb O O O V La O O La V O O O O O O V La O O La V O O O O O O V La O O La V O O O O O O V La O O La V O O O O O O V La O O La V O O O O O O V La O O La V O O O O O O V La O O La V O O O O O O V La O O La V O O O O O O V La O O La V O O O O O O V La O O La V O O O O O O V La O O La V O O O O O O V La O O La V O O O", "substrate_atoms": 105, "positions_from_the_learned_potential_A": [[-8.07, 10.1, 6.87], [-9.68, 5.86, 8.1], [-8.07, 7.85, 8.82], [-9.68, 10.8, 10.4], [-8.07, 8.91, 11.3], [-9.68, 7.03, 12.26], [-8.06, 10.0, 13.71], [-9.68, 5.95, 14.66], [-8.06, 7.85, 15.61], [-9.68, 10.82, 17.06], [-8.06, 8.93, 18.01], [-9.68, 7.03, 18.96], [-8.06, 10.0, 20.41], [-9.68, 5.95, 21.36], [-8.06, 7.85, 22.31], [-9.68, 10.82, 23.77], [-8.04, 9.0, 24.74], [-9.6, 7.06, 25.62], [-8.05, 10.31, 27.19], [-9.27, 6.09, 27.94], [-7.95, 8.04, 29.0], [-8.07, 4.15, 6.87], [-6.45, 5.86, 8.1], [-4.84, 7.85, 8.82], [-9.68, 4.85, 10.4], [-4.84, 8.91, 11.3], [-6.45, 7.03, 12.26], [-8.06, 4.05, 13.71], [-6.45, 5.95, 14.66], [-4.84, 7.85, 15.61], [-9.68, 4.87, 17.06], [-4.84, 8.93, 18.01], [-6.45, 7.03, 18.96], [-8.06, 4.05, 20.41], [-6.45, 5.95, 21.36], [-4.84, 7.85, 22.31], [-9.68, 4.87, 23.77], [-4.83, 8.95, 24.7], [-6.43, 7.07, 25.69], [-7.94, 4.11, 27.08], [-6.33, 6.07, 28.11], [-4.68, 7.94, 28.92], [-4.84, 4.15, 6.87], [-3.23, 5.86, 8.1], [-1.61, 7.85, 8.82], [-6.45, 4.85, 10.4], [-4.84, 2.96, 11.3], [-3.23, 7.03, 12.26], [-4.84, 4.05, 13.71], [-3.23, 5.95, 14.66], [-1.61, 7.85, 15.61], [-6.45, 4.87, 17.06], [-4.84, 2.98, 18.01], [-3.23, 7.03, 18.96], [-4.84, 4.05, 20.41], [-3.23, 5.95, 21.36], [-1.61, 7.85, 22.31], [-6.45, 4.87, 23.77], [-4.84, 2.99, 24.73], [-3.23, 7.04, 25.6], [-4.81, 4.07, 27.21], [-3.21, 6.03, 27.9], [-1.62, 7.77, 29.13], [1.61, 4.15, 6.87], [-9.68, 11.81, 8.1], [-11.29, 7.85, 8.82], [-0.0, 4.85, 10.4], [-11.29, 8.91, 11.3], [0.0, 1.08, 12.26], [1.61, 4.05, 13.71], [0.0, 0.0, 14.66], [-11.29, 7.85, 15.61], [0.0, 4.87, 17.06], [1.61, 2.98, 18.01], [0.0, 1.08, 18.96], [1.61, 4.05, 20.41], [0.0, 0.0, 21.36], [-11.29, 7.85, 22.31], [0.0, 4.87, 23.77], [1.59, 2.94, 24.73], [-0.07, 1.06, 25.6], [1.47, 3.92, 27.18], [2.75, 5.97, 27.9], [-11.38, 7.35, 28.66], [-1.62, 4.15, 6.87], [-0.0, 5.86, 8.1], [-1.61, 1.9, 8.82], [-3.23, 4.85, 10.4], [-1.62, 2.96, 11.3], [-0.0, 7.03, 12.26], [-1.61, 4.05, 13.71], [0.0, 5.95, 14.66], [-1.61, 1.9, 15.61], [-3.23, 4.87, 17.06], [-1.61, 2.98, 18.01], [-0.0, 7.03, 18.96], [-1.61, 4.05, 20.41], [0.0, 5.95, 21.36], [-1.61, 1.9, 22.31], [-3.23, 4.87, 23.77], [-1.64, 2.98, 24.71], [-0.03, 7.03, 25.64], [-1.66, 4.06, 27.13], [-0.09, 5.98, 27.95], [-1.79, 1.91, 29.05], [-4.67, 3.91, 50.73], [-0.96, 7.14, 50.15], [-7.54, 4.77, 50.12], [-4.99, 2.61, 49.7], [-3.52, 5.49, 49.32], [-1.41, 4.47, 49.27], [-3.44, 7.99, 49.49], [-5.65, 8.94, 48.96], [-7.3, 5.86, 48.9], [-4.25, 3.3, 48.29], [-5.65, 6.22, 48.46], [-8.1, 5.05, 47.61], [-0.91, 6.61, 47.32], [-3.45, 5.54, 46.78], [-4.92, 8.26, 46.7], [-1.86, 5.83, 46.16], [-3.44, 2.8, 46.02], [-5.71, 3.64, 45.8], [-7.78, 7.23, 45.77], [-5.66, 6.11, 45.61], [-4.09, 9.07, 45.45], [-1.69, 6.92, 44.88], [-8.06, 4.52, 44.87], [-4.3, 7.98, 44.16], [-3.99, 5.21, 44.03], [-3.46, 2.72, 43.32], [-6.6, 6.28, 43.31], [-4.16, 4.14, 42.72], [-2.61, 7.1, 42.58], [-0.48, 5.95, 42.4], [-5.77, 3.62, 42.34], [-8.07, 4.45, 42.2], [-6.4, 7.36, 42.01], [-3.27, 4.94, 41.5], [-4.81, 7.7, 41.44], [-7.29, 6.58, 40.79], [-3.35, 2.28, 40.57], [-2.61, 7.11, 39.91], [-7.36, 3.91, 39.85], [-1.01, 7.45, 39.35], [-2.57, 4.41, 39.16], [-4.86, 5.24, 39.02], [-6.93, 8.85, 38.95], [-4.8, 7.71, 38.78], [-6.47, 4.71, 38.63], [-4.04, 2.58, 38.05], [-7.18, 6.13, 38.04], [-6.65, 3.64, 37.33], [-3.12, 6.82, 37.19], [-2.58, 4.33, 36.48], [-5.73, 7.89, 36.47], [-3.3, 5.74, 35.9], [-4.97, 2.74, 35.76], [-2.86, 1.59, 35.56], [-4.91, 5.22, 35.52], [-7.18, 6.03, 35.37], [-5.55, 8.96, 35.2], [-2.44, 6.54, 34.66], [-3.95, 9.21, 34.58], [-6.49, 8.14, 34.06], [-2.59, 3.82, 33.78], [-5.01, 2.62, 32.86], [-6.37, 5.33, 32.91], [-3.35, 2.99, 32.49], [-1.73, 5.86, 32.37], [-3.98, 6.65, 31.93], [-9.21, 4.4, 32.12], [-3.98, 9.12, 32.01], [-5.66, 6.18, 31.61], [-3.05, 4.04, 31.23], [-6.32, 7.72, 31.49], [-6.11, 5.31, 30.19], [-11.12, 6.88, 50.73], [-7.41, 10.11, 50.15], [-1.09, 1.8, 50.12], [-11.44, 5.59, 49.7], [-9.97, 8.46, 49.32], [-7.86, 7.45, 49.27], [-9.89, 10.97, 49.49], [0.8, 5.96, 48.96], [-0.85, 2.88, 48.9], [-10.71, 6.28, 48.29], [0.8, 3.24, 48.46], [-1.65, 2.07, 47.61], [-7.36, 9.59, 47.32], [-9.9, 8.51, 46.78], [1.53, 5.28, 46.7], [-8.31, 8.81, 46.16], [-9.89, 5.78, 46.02], [-12.16, 6.62, 45.8], [-1.32, 4.26, 45.77], [0.79, 3.14, 45.61], [2.36, 6.09, 45.45], [-8.14, 9.89, 44.88], [-1.61, 1.55, 44.87], [2.15, 5.01, 44.16], [-10.44, 8.19, 44.03], [-9.91, 5.7, 43.32], [-0.15, 3.31, 43.31], [-10.61, 7.11, 42.72], [-9.07, 10.07, 42.58], [-6.93, 8.93, 42.4], [-12.22, 6.59, 42.34], [-1.62, 1.47, 42.2], [0.05, 4.38, 42.01], [-9.72, 7.92, 41.5], [1.65, 4.72, 41.44], [-0.84, 3.6, 40.79], [-9.8, 5.25, 40.57], [-9.06, 10.08, 39.91], [-0.91, 0.94, 39.85], [-7.46, 10.42, 39.35], [-9.02, 7.38, 39.16], [-11.32, 8.21, 39.02], [-0.48, 5.88, 38.95], [1.65, 4.74, 38.78], [-0.02, 1.74, 38.63], [-10.49, 5.55, 38.05], [-0.73, 3.15, 38.04], [-0.2, 0.67, 37.33], [-9.57, 9.79, 37.19], [-9.04, 7.3, 36.48], [0.72, 4.91, 36.47], [-9.76, 8.72, 35.9], [-11.42, 5.73, 35.78], [-9.3, 4.6, 35.57], [-11.36, 8.21, 35.51], [-0.77, 3.07, 35.36], [0.9, 5.98, 35.17], [-8.89, 9.55, 34.69], [-0.73, 0.36, 34.55], [-0.02, 5.15, 34.01], [-8.92, 6.78, 33.81], [-11.39, 5.71, 32.92], [0.02, 2.64, 32.93], [-9.72, 6.0, 32.52], [-8.15, 8.91, 32.47], [-10.39, 9.92, 32.1], [-2.74, 1.39, 32.24], [-0.61, 0.46, 31.99], [0.93, 3.39, 31.69], [-9.46, 7.11, 31.32], [0.13, 4.73, 31.08], [1.0, 2.04, 30.59]], "relaxed_positions_A": [[-8.07, 10.1, 6.87], [-9.68, 5.86, 8.1], [-8.07, 7.85, 8.82], [-9.68, 10.8, 10.4], [-8.07, 8.91, 11.3], [-9.68, 7.03, 12.26], [-8.06, 10.0, 13.71], [-9.68, 5.95, 14.66], [-8.06, 7.85, 15.61], [-9.68, 10.82, 17.06], [-8.06, 8.93, 18.01], [-9.68, 7.03, 18.96], [-8.06, 10.0, 20.41], [-9.68, 5.95, 21.36], [-8.06, 7.85, 22.31], [-9.68, 10.82, 23.77], [-8.04, 8.99, 24.72], [-9.61, 7.07, 25.62], [-8.04, 10.29, 27.19], [-9.24, 6.13, 27.93], [-7.94, 8.07, 29.05], [-8.07, 4.15, 6.87], [-6.45, 5.86, 8.1], [-4.84, 7.85, 8.82], [-9.68, 4.85, 10.4], [-4.84, 8.91, 11.3], [-6.45, 7.03, 12.26], [-8.06, 4.05, 13.71], [-6.45, 5.95, 14.66], [-4.84, 7.85, 15.61], [-9.68, 4.87, 17.06], [-4.84, 8.93, 18.01], [-6.45, 7.03, 18.96], [-8.06, 4.05, 20.41], [-6.45, 5.95, 21.36], [-4.84, 7.85, 22.31], [-9.68, 4.87, 23.77], [-4.82, 8.94, 24.69], [-6.43, 7.09, 25.69], [-7.94, 4.11, 27.07], [-6.32, 6.11, 28.06], [-4.72, 7.98, 28.96], [-4.84, 4.15, 6.87], [-3.23, 5.86, 8.1], [-1.61, 7.85, 8.82], [-6.45, 4.85, 10.4], [-4.84, 2.96, 11.3], [-3.23, 7.03, 12.26], [-4.84, 4.05, 13.71], [-3.23, 5.95, 14.66], [-1.61, 7.85, 15.61], [-6.45, 4.87, 17.06], [-4.84, 2.98, 18.01], [-3.23, 7.03, 18.96], [-4.84, 4.05, 20.41], [-3.23, 5.95, 21.36], [-1.61, 7.85, 22.31], [-6.45, 4.87, 23.77], [-4.84, 2.98, 24.73], [-3.23, 7.04, 25.63], [-4.85, 4.08, 27.19], [-3.23, 6.02, 27.93], [-1.66, 7.8, 29.16], [1.61, 4.15, 6.87], [-9.68, 11.81, 8.1], [-11.29, 7.85, 8.82], [-0.0, 4.85, 10.4], [-11.29, 8.91, 11.3], [0.0, 1.08, 12.26], [1.61, 4.05, 13.71], [0.0, 0.0, 14.66], [-11.29, 7.85, 15.61], [0.0, 4.87, 17.06], [1.61, 2.98, 18.01], [0.0, 1.08, 18.96], [1.61, 4.05, 20.41], [0.0, 0.0, 21.36], [-11.29, 7.85, 22.31], [0.0, 4.87, 23.77], [1.58, 2.94, 24.73], [-0.07, 1.06, 25.61], [1.47, 3.96, 27.15], [2.76, 6.0, 27.9], [-11.36, 7.39, 28.64], [-1.62, 4.15, 6.87], [-0.0, 5.86, 8.1], [-1.61, 1.9, 8.82], [-3.23, 4.85, 10.4], [-1.62, 2.96, 11.3], [0.0, 7.03, 12.26], [-1.61, 4.05, 13.71], [0.0, 5.95, 14.66], [-1.61, 1.9, 15.61], [-3.23, 4.87, 17.06], [-1.61, 2.98, 18.01], [0.0, 7.03, 18.96], [-1.61, 4.05, 20.41], [0.0, 5.95, 21.36], [-1.61, 1.9, 22.31], [-3.23, 4.87, 23.77], [-1.64, 2.98, 24.7], [-0.03, 7.04, 25.66], [-1.67, 4.06, 27.12], [-0.12, 6.0, 27.97], [-1.78, 1.93, 29.08], [-4.61, 3.91, 50.8], [-0.91, 7.14, 50.22], [-7.48, 4.77, 50.19], [-4.93, 2.61, 49.77], [-3.46, 5.49, 49.39], [-1.35, 4.47, 49.34], [-3.38, 7.99, 49.56], [-5.6, 8.94, 49.03], [-7.25, 5.86, 48.97], [-4.2, 3.3, 48.36], [-5.6, 6.22, 48.53], [-8.04, 5.05, 47.67], [-0.86, 6.61, 47.39], [-3.4, 5.54, 46.84], [-4.86, 8.26, 46.76], [-1.8, 5.83, 46.23], [-3.38, 2.8, 46.09], [-5.66, 3.64, 45.86], [-7.72, 7.24, 45.84], [-5.6, 6.11, 45.68], [-4.04, 9.07, 45.51], [-1.63, 6.92, 44.95], [-8.0, 4.52, 44.94], [-4.24, 7.98, 44.23], [-3.94, 5.21, 44.09], [-3.4, 2.72, 43.38], [-6.54, 6.28, 43.38], [-4.11, 4.14, 42.79], [-2.56, 7.1, 42.64], [-0.43, 5.95, 42.47], [-5.72, 3.62, 42.4], [-8.01, 4.45, 42.26], [-6.34, 7.36, 42.08], [-3.22, 4.94, 41.57], [-4.75, 7.7, 41.51], [-7.23, 6.58, 40.85], [-3.29, 2.28, 40.64], [-2.55, 7.11, 39.98], [-7.31, 3.91, 39.92], [-0.96, 7.45, 39.41], [-2.52, 4.41, 39.22], [-4.81, 5.24, 39.09], [-6.88, 8.85, 39.02], [-4.75, 7.71, 38.84], [-6.42, 4.71, 38.7], [-3.99, 2.58, 38.12], [-7.13, 6.13, 38.1], [-6.59, 3.64, 37.39], [-3.06, 6.82, 37.26], [-2.53, 4.33, 36.55], [-5.67, 7.89, 36.54], [-3.24, 5.75, 35.96], [-4.91, 2.75, 35.79], [-2.8, 1.61, 35.61], [-4.85, 5.24, 35.6], [-7.14, 6.04, 35.41], [-5.5, 8.96, 35.25], [-2.36, 6.55, 34.74], [-3.9, 9.18, 34.64], [-6.46, 8.15, 34.13], [-2.51, 3.86, 33.85], [-4.93, 2.69, 32.97], [-6.32, 5.39, 33.07], [-3.28, 3.04, 32.56], [-1.68, 5.91, 32.43], [-3.9, 6.71, 32.05], [-9.15, 4.41, 32.21], [-3.87, 9.21, 32.0], [-5.58, 6.2, 31.76], [-2.99, 4.09, 31.3], [-6.3, 7.7, 31.55], [-6.01, 5.17, 30.45], [-11.06, 6.88, 50.8], [-7.36, 10.12, 50.22], [-1.03, 1.8, 50.19], [-11.38, 5.59, 49.77], [-9.91, 8.47, 49.39], [-7.8, 7.45, 49.34], [-9.83, 10.97, 49.56], [0.85, 5.96, 49.03], [-0.8, 2.88, 48.97], [-10.65, 6.28, 48.36], [0.85, 3.24, 48.53], [-1.59, 2.08, 47.67], [-7.31, 9.59, 47.39], [-9.85, 8.51, 46.84], [1.59, 5.28, 46.76], [-8.25, 8.81, 46.23], [-9.83, 5.78, 46.09], [-12.11, 6.62, 45.86], [-1.27, 4.26, 45.84], [0.85, 3.14, 45.68], [2.41, 6.09, 45.51], [-8.08, 9.89, 44.95], [-1.55, 1.55, 44.94], [2.21, 5.01, 44.23], [-10.39, 8.19, 44.09], [-9.85, 5.7, 43.38], [-0.09, 3.31, 43.38], [-10.56, 7.12, 42.79], [-9.01, 10.07, 42.64], [-6.88, 8.93, 42.47], [-12.17, 6.59, 42.4], [-1.56, 1.48, 42.26], [0.11, 4.38, 42.08], [-9.67, 7.92, 41.57], [1.7, 4.73, 41.51], [-0.78, 3.61, 40.85], [-9.74, 5.26, 40.64], [-9.0, 10.08, 39.98], [-0.86, 0.94, 39.92], [-7.41, 10.42, 39.41], [-8.97, 7.39, 39.22], [-11.26, 8.22, 39.09], [-0.43, 5.88, 39.02], [1.7, 4.74, 38.84], [0.03, 1.74, 38.7], [-10.44, 5.55, 38.12], [-0.68, 3.16, 38.1], [-0.14, 0.67, 37.39], [-9.51, 9.79, 37.26], [-8.98, 7.31, 36.55], [0.78, 4.92, 36.54], [-9.7, 8.72, 35.97], [-11.36, 5.73, 35.81], [-9.24, 4.6, 35.6], [-11.31, 8.21, 35.58], [-0.71, 3.09, 35.4], [0.97, 5.98, 35.24], [-8.84, 9.55, 34.75], [-0.66, 0.35, 34.63], [0.05, 5.17, 34.07], [-8.92, 6.81, 33.87], [-11.36, 5.7, 32.95], [0.07, 2.64, 32.98], [-9.69, 6.0, 32.57], [-8.11, 8.91, 32.49], [-10.35, 9.92, 32.13], [-2.68, 1.44, 32.32], [-0.58, 0.47, 32.02], [0.96, 3.4, 31.73], [-9.44, 7.09, 31.35], [0.18, 4.76, 31.14], [1.01, 2.07, 30.61]], "largest_force_eV_per_A": 0.054}, "run_times": ["structure search with the learned potential PET-MAD and D3 (249 atoms): 422 s on 16 vCPUs (Intel Xeon).", "r²SCAN+rVV10 potentials and edges of a bulk crystal in our DFT code, 2 runs (6 to 24 atoms): 4 to 20 s each on 16 vCPUs (AMD EPYC).", "HSE06 band edges of a bulk crystal in our DFT code (6 atoms): 11 s on 16 vCPUs (AMD EPYC).", "HSE06 band edges of a bulk crystal in our DFT code (24 atoms): 9 s on 60 vCPUs (AMD EPYC).", "r²SCAN+rVV10 relaxation of a slab in our DFT code (249 atoms): 2,289 s on 60 vCPUs (Intel Xeon).", "r²SCAN+rVV10 single point of a slab in our DFT code (249 atoms): 390 s on 60 vCPUs (Intel Xeon).", "r²SCAN+rVV10 relaxation of a slab in our DFT code, 2 runs (105 to 144 atoms): 211 to 233 s each on 16 vCPUs (AMD EPYC, Intel Xeon).", "r²SCAN+rVV10 single point of a slab in our DFT code, 2 runs (105 to 144 atoms): 54 to 129 s each on 16 vCPUs (AMD EPYC, Intel Xeon)."]}